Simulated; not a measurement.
{"material": "Im-3m W(110) on Pnma YF₃(010)", "family": "metals on semiconductors and insulators", "design": {"substrate": "YF3", "film": "W", "fit": 1}, "method": "One abrupt interface between two stoichiometric slabs in vacuum, at 0 K, with the film strained to the substrate. Each crystal was relaxed beforehand in r²SCAN+rVV10 in VASP. The learned potential PET-MAD ranked its faces and endings, and with D3 chose the arrangement, and but for a ferromagnet set the film's thinning and inner displacements and each slab's far face, which DFT holds as they are. r²SCAN+rVV10 in our DFT code (PAW, 480 eV, dipole correction) relaxed up to 6 Å on each side of the interface, and the same atoms of each slab alone, for up to three pairs of endings. The values are those of the pair with the highest work of separation less what its two cuts cost in the potential. Band edges are those of the unstrained bulk crystals in HSE06, plus any spin–orbit shift from r²SCAN in VASP, lined up by the atoms' potentials in each slab's middle, and followed to the interface along any field there.", "check_against_measurements": {"summary": "The barriers were compared with published measurements on 249 pairs, whatever face was measured and with a pair's two barriers related by its measured gap, and were 0.45 eV off for electrons and 0.53 for holes (root mean square), with the largest misses on wide gaps. Their differences between two substrates under one metal beat predicting none, though for electrons only narrowly without the gaps of over 5 eV, but those between two metals on one substrate didn't: they were 0.44 eV off against 0.38, though 70% of those measured at 0.2 eV or more had the right sign. The works were compared with those of 62 pairs, mostly from liquid drops on ceramics or glass and then raised by 28% (the median by which the solid metals' calculated surface energies exceed their liquids' measured surface tensions), and were 0.76 J/m² too high on average, most of all on nitrides, SiC and diamond, and their differences were worse than predicting none (1.04 against 0.54 J/m²). The dipole is unchecked. Where two metals' barriers were calculated to differ by 0.65 eV or more, the measured difference was typically a third of that, so a ranking of metals is the calculation's, and may not hold in real contacts. The 25 electron barriers that were calculated at 0.6 eV or less, with 1.5 eV or more for holes, were 0.5 eV too low on average. About a fifth of the library was added after this comparison: most of its magnets, ordered alloys and semimetals, every crystal of over 24 atoms, and those with Pr, Nd or a noble gas. Eleven electron barriers with those metals, seven of them Cr's, were then 0.77 eV off, or 0.43 without Cr on BN, which was 2.2 eV too low. Three more were stopped unfinished.", "properties": {"electron barrier": {"bar": "missed, with an error in a change of substrate of 0.63 eV, against a bar of 0.40 and 1.31 for predicting no change", "least_change_taken_as_resolved": "0.65 eV"}, "hole barrier": {"bar": "missed, with an error in a change of substrate of 0.80 eV, against a bar of 0.40 and 1.71 for predicting no change", "least_change_taken_as_resolved": "0.8 eV"}}, "failed": {"a barrier's change between two metals on one substrate": "an error of 0.44 eV, against a bar of 0.40 and 0.38 for predicting no change", "work of separation": "an error in a change of 1.04 J/m², against a bar of 0.45 and 0.54 for predicting no change"}}, "warnings": ["Nothing tests whether the two crystals would react, or whether this interface could be grown. Other faces, endings or oxygen contents can give very different values."], "caution": "Some of these results are doubtful; see the notes after them.", "substrate": {"formula": "YF3", "space_group": "Pnma", "lattice_lengths_A": [6.37, 6.835, 4.34], "face": "(010)", "cells_in_the_ending": 1, "outer_planes_before_relaxing": "F₂, Y₂F₂ at 1.3 Å, F₂ at 2.6 Å", "hse06_gap_eV": 10.31, "spin_orbit_coupling_included": true, "bare_ionisation_energy_eV": 10.79, "bare_electron_affinity_eV": 0.48}, "film": {"formula": "W", "space_group": "Im-3m", "lattice_lengths_A": [3.159, 3.159, 3.159], "face": "(110)", "cells_in_the_ending": 1, "outer_planes_before_relaxing": "W, W at 2.2 Å", "bare_work_function_eV": 5.07}, "fit": "4 cells of W(110) on 1 of YF₃(010), with [1-10] along [001], in 27.6 Å² and 72 atoms; the film is strained by +0.8% and −2.9% in the plane and +1.0% along its normal", "values": {"electron_barrier_eV": 3.42, "hole_barrier_eV": 6.89, "work_of_separation_J_per_m2": 0.83, "shortest_distance_across_A": 2.23, "interface_dipole_eV": 1.17}, "standard_errors": {}, "definitions": {"electron_barrier_eV": "The substrate's conduction edge less the Fermi level.", "hole_barrier_eV": "The Fermi level less the substrate's valence edge.", "work_of_separation_J_per_m2": "The energy to part the interface into two relaxed slabs, with the film still strained.", "shortest_distance_across_A": "The shortest distance between an atom of the substrate and one of the film.", "interface_dipole_eV": "How far joining raises the film's levels against the substrate's, from where a common vacuum level puts them."}, "search": ["the learned potential PET-MAD, with D3's dispersion, relaxed 32 placings, and has a work of separation of 0.83 J/m² for this one", "YF₃ ends, before relaxing and in one cell of its face, in F₂, Y₂F₂ at 1.3 Å, F₂ at 2.6 Å"], "other_endings": [], "bonding": "shortest distance across 2.23 Å (W–F, the film's atom first); contacts within 1.17 times their covalent radii and 0.7 Å of both atoms' shortest: W–F 7.2 per nm² at 2.23 Å, W–Y 7.2 per nm² at 3.84 Å", "structure": {"cell_A": [[4.34, 0.0, 0.0], [0.0, 6.37, 0.0], [0.0, 0.0, 46.08]], "symbols": "F F Y Y F F F F F F Y Y F F F F F F Y Y F F F F F F Y Y F F F F F F Y Y F F F F F F Y Y F F F F W W W W W W W W W W W W W W W W W W W W W W W W", "substrate_atoms": 48, "positions_from_the_learned_potential_A": [[2.77, 4.19, 6.53], [3.74, 1.01, 6.53], [4.0, 5.56, 7.8], [2.51, 2.38, 7.8], [0.45, 3.32, 7.76], [1.73, 0.13, 7.76], [3.79, 1.05, 9.12], [2.72, 4.24, 9.12], [0.52, 5.33, 9.95], [1.65, 2.14, 9.95], [0.27, 0.84, 11.25], [1.89, 4.02, 11.25], [3.97, 3.05, 11.25], [2.54, 6.23, 11.25], [1.66, 2.13, 12.53], [0.51, 5.31, 12.53], [2.68, 4.24, 13.4], [3.83, 1.06, 13.4], [4.07, 5.54, 14.67], [2.44, 2.35, 14.67], [0.37, 3.32, 14.67], [1.8, 0.13, 14.67], [3.83, 1.06, 15.95], [2.68, 4.24, 15.95], [0.51, 5.31, 16.81], [1.66, 2.13, 16.81], [0.27, 0.83, 18.09], [1.9, 4.02, 18.09], [3.97, 3.05, 18.09], [2.54, 6.24, 18.09], [1.66, 2.13, 19.37], [0.51, 5.31, 19.37], [2.68, 4.24, 20.23], [3.83, 1.06, 20.23], [4.08, 5.52, 21.49], [2.44, 2.34, 21.48], [0.38, 3.31, 21.54], [1.81, 0.13, 21.54], [3.83, 1.05, 22.81], [2.69, 4.23, 22.82], [0.5, 5.32, 23.7], [1.65, 2.14, 23.67], [0.25, 0.85, 24.92], [1.91, 4.03, 24.93], [3.95, 3.08, 24.98], [2.58, 6.25, 24.98], [1.62, 2.14, 26.17], [0.56, 5.34, 26.18], [3.29, 2.21, 39.55], [3.29, 0.61, 37.37], [3.29, 2.21, 35.13], [3.29, 0.61, 32.88], [3.29, 2.21, 30.62], [3.28, 0.62, 28.51], [1.12, 3.8, 39.55], [1.12, 2.21, 37.37], [1.12, 3.8, 35.13], [1.12, 2.2, 32.87], [1.12, 3.8, 30.61], [1.1, 2.19, 28.31], [3.29, 5.39, 39.55], [3.29, 3.8, 37.37], [3.29, 5.39, 35.13], [3.29, 3.8, 32.88], [3.3, 5.39, 30.62], [3.27, 3.81, 28.51], [1.12, 0.61, 39.55], [1.12, 5.39, 37.37], [1.12, 0.62, 35.13], [1.12, 5.39, 32.87], [1.12, 0.61, 30.61], [1.14, 5.38, 28.31]], "relaxed_positions_A": [[2.77, 4.19, 6.53], [3.74, 1.01, 6.53], [4.0, 5.56, 7.8], [2.51, 2.38, 7.8], [0.45, 3.32, 7.76], [1.73, 0.13, 7.76], [3.79, 1.05, 9.12], [2.72, 4.24, 9.12], [0.52, 5.33, 9.95], [1.65, 2.14, 9.95], [0.27, 0.84, 11.25], [1.89, 4.02, 11.25], [3.97, 3.05, 11.25], [2.54, 6.23, 11.25], [1.66, 2.13, 12.53], [0.51, 5.31, 12.53], [2.68, 4.24, 13.4], [3.83, 1.06, 13.4], [4.07, 5.54, 14.67], [2.44, 2.35, 14.67], [0.37, 3.32, 14.67], [1.8, 0.13, 14.67], [3.83, 1.06, 15.95], [2.68, 4.24, 15.95], [0.51, 5.31, 16.81], [1.66, 2.13, 16.81], [0.27, 0.83, 18.09], [1.9, 4.02, 18.09], [3.97, 3.05, 18.09], [2.54, 6.24, 18.09], [1.66, 2.13, 19.37], [0.51, 5.31, 19.37], [2.68, 4.24, 20.23], [3.83, 1.06, 20.23], [4.07, 5.54, 21.51], [2.44, 2.36, 21.51], [0.37, 3.33, 21.51], [1.8, 0.14, 21.51], [3.83, 1.06, 22.79], [2.69, 4.25, 22.79], [0.53, 5.32, 23.65], [1.65, 2.14, 23.65], [0.26, 0.84, 24.93], [1.91, 4.02, 24.93], [3.94, 3.07, 24.92], [2.58, 6.25, 24.92], [1.58, 2.15, 26.16], [0.6, 5.34, 26.17], [3.27, 2.16, 39.56], [3.27, 0.57, 37.39], [3.27, 2.16, 35.15], [3.27, 0.57, 32.89], [3.27, 2.16, 30.63], [3.27, 0.57, 28.52], [1.1, 3.75, 39.56], [1.1, 2.16, 37.39], [1.1, 3.75, 35.15], [1.1, 2.16, 32.88], [1.1, 3.75, 30.64], [1.08, 2.15, 28.34], [3.27, 5.34, 39.56], [3.27, 3.75, 37.39], [3.27, 5.35, 35.15], [3.27, 3.75, 32.89], [3.27, 5.34, 30.63], [3.26, 3.75, 28.52], [1.1, 0.57, 39.56], [1.1, 5.34, 37.39], [1.1, 0.57, 35.15], [1.1, 5.34, 32.88], [1.1, 0.56, 30.65], [1.12, 5.34, 28.34]], "largest_force_eV_per_A": 0.012}, "notes_on_the_results": {"known_limit": "Against measurements of liquid metals on crystals with a gap, this method's works of separation did worse than predicting no change. They are those of ideal, clean faces, and can be many times the measured ones, above all on diamond, SiC and nitrides. "}, "run_times": ["structure search with the learned potential PET-MAD and D3 (72 atoms): 99 s on 16 vCPUs (Intel Xeon).", "r²SCAN+rVV10 potentials and edges of a bulk crystal in our DFT code (16 atoms): 5 s on 16 vCPUs (AMD EPYC).", "HSE06 band edges of a bulk crystal in our DFT code (16 atoms): 9 s on 16 vCPUs (Intel Xeon).", "r²SCAN+rVV10 relaxation of a slab in our DFT code, 3 runs (24 to 72 atoms): 36 to 193 s each on 16 vCPUs (AMD EPYC, Intel Xeon).", "r²SCAN+rVV10 single point of a slab in our DFT code, 3 runs (24 to 72 atoms): 22 to 120 s each on 16 vCPUs (AMD EPYC, Intel Xeon)."]}